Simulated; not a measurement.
{"formula": "Cs4RaCl6", "space_group": "R-3c", "property": "orbital make-up of the electronic states", "method": {"name": "r²SCAN+rVV10, with Löwdin's projections of the states", "program": "our DFT code", "known_error": "In our tests on 61 crystals, our DFT code and VASP agreed within 0.05 eV on a centre and 1 point on a share nine times in ten, but another choice of orbitals often changes a share by 10 to 60% of itself, and typically moves a centre by 0.1 eV, or by 0.3 for an early metal's d and 0.7 for a metal's p."}, "notes": ["Our DFT code projects the states on free atoms' orbitals, made orthogonal by Löwdin's method, and our own script averages over energy, so counts and shares are approximate.", "A shell's centre is the mean energy of the middle 80% of its filled states, over all its element's atoms, and its marks are the means around their 10% and 90% points. Its count includes its share of the bonds, so a formally empty shell has one too.", "Energies are from the valence-band top, and states are counted down to −17 eV. A shell may have gaps between its marks, so its centre is a mean and needn't be a level. Weight in a distant band can pull a mark far out, and the centre too.", "The shares of the highest filled and the lowest empty state are means over any states that are degenerate with them. Those within 0.3 eV can differ, since a flatter band nearby can outweigh that state.", "The empty d shell of Ra is projected on for the shares, and not for the counts.", "The empty d shell of Cs isn't projected on, so the other atoms' shares take in part of that weight.", "The d shell of Ra is wide enough to take in part of the neighbours' states, so its weight in the filled states can be too high.", "These states are calculated without spin–orbit coupling, which would split Cs 5p.", "The remaining notes are on the crystal's structure and ground state.", "Nearly all the compounds of Ra from which the hull is built are copies of like elements' compounds, so a missing competing phase is likelier than usual.", "The gap of a halide in r²SCAN+rVV10 is typically 25 to 35% too narrow, by our tests."], "caution": "Some of these results are doubtful; see the notes after them.", "values": {"filled_shells": {"Cs 5p": {"electrons_per_atom": 6.0, "centre_eV": -5.96, "lower_mark_eV": -6.1, "upper_mark_eV": -5.9}, "Cl 3p": {"electrons_per_atom": 5.8, "centre_eV": -0.49, "lower_mark_eV": -1.0, "upper_mark_eV": -0.1}}, "shares_within_0.3_eV_of_the_valence_band_top_percent": {"Cl 3p": 96, "Ra 6d": 1, "the rest": 4}, "shares_within_0.3_eV_of_the_conduction_band_bottom_percent": {"Ra 6d": 2, "Cl 3p": 1, "the rest": 96}, "shares_of_the_highest_filled_state_percent": {"Cl 3p": 95, "the rest": 5}, "shares_of_the_lowest_empty_state_percent": {"Ra 6d": 1, "the rest": 99}}, "structure": {"cell": {"a": 13.335, "c": 16.823}, "sites": [["Cs", "6a", 0, 0, 0.25], ["Cs", "18e", 0.3744, 0, 0.25], ["Ra", "6b", 0, 0, 0], ["Cl", "36f", 0.0301, 0.2006, 0.3921]], "relaxed_in": "r²SCAN+rVV10", "starting_structure": "a guess, made by putting other elements into another crystal's structure, with its cell estimated from like compounds, by learned potentials and a fit to DFT's volumes"}, "ground_state": {"method": "r²SCAN+rVV10", "program": "our DFT code", "energy_above_hull_meV_per_atom": 67, "magnetic_order": "none"}, "notes_on_the_results": {"notes": ["The highest energy at which Cs 5p holds most of the states is −5.79 eV, and the next band begins 4.60 eV above that.", "The rest of the states lies in shells that aren't named, such as most elements' outer s, or in no orbital, as between the atoms. At the conduction-band bottom it is so large that the named shells are a poor description. Most metals' empty p shells aren't projected on, so their neighbours' counts and shares take in part of that weight."]}, "run_times": {"this_property": ["Our DFT code, r²SCAN+rVV10 single point with density of states, 2 runs (22 atoms, 3×3×3 k-mesh, 6×6×6 k-mesh for the density of states): 54 s to 1.8 min each on 16 vCPUs (Intel Xeon).", "Of these, the runs added for the analysis of the shells (methods run: r²SCAN+rVV10) used 29 vCPU-minutes.", "Of these, the runs added for the analysis of the band edges (methods run: r²SCAN+rVV10) used 14 vCPU-minutes.", "A calculation may also rest on runs that weren't added for it."]}}